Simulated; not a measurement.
{"formula": "SrTiH5", "space_group": "Pnma", "property": "magnetic ground state among collinear orders", "method": {"name": "r²SCAN", "program": "dft", "known_error": "On insulators without a U in our tests, it told rightly whether a magnet has a net moment or is an antiferromagnet in 124 of 135, missed measured ordered moments by 0.4 μB on average, and gave an order to 9 of 22 that really have none. Its competing phases and elements may have used any of our builds. Put on one zero, their energies agreed within 0.13 meV per atom in nine of ten, but about one magnetic run in fifty ended in another state."}, "notes": ["The moments are spins alone, and a site's is that within a sphere whose radius is about 0.4 of its atom's shortest bond."], "caution": "Some of these results are doubtful; see the notes after them.", "values": {"magnetic_order": "antiferromagnetic", "kind_of_order_is_decided_in_this_method": true, "net_moment_μB_per_formula_unit": 0.0, "site_moments_μB": {"Ti": [0.4, -0.4]}, "list_of_orders": [{"order": "the ground state's order (spins opposed in half of the Ti–Ti pairs at 2.69 Å, all at 5.19 Å and half at 5.90 Å)", "energy_meV_per_magnetic_atom": -17.6}, {"order": "spins opposed in half of the Ti–Ti pairs at 2.69 Å, none at 5.19 Å and all at 5.90 Å", "energy_meV_per_magnetic_atom": -13.6}, {"order": "spins opposed in half of the Ti–Ti pairs at 2.69 Å, none at 5.19 Å and none at 5.90 Å", "energy_meV_per_magnetic_atom": -13.2}, {"order": "spins opposed in none of the Ti–Ti pairs at 2.69 Å, all at 5.19 Å and half at 5.90 Å (0.5 μB on Ti)", "energy_meV_per_magnetic_atom": -6.4}, {"order": "parallel spins (0.5 μB on Ti)", "energy_meV_per_magnetic_atom": 0}, {"order": "spins opposed in all of the Ti–Ti pairs at 2.69 Å, all at 5.19 Å and half at 5.90 Å", "energy_meV_per_magnetic_atom": 16.6}]}, "structure": {"cell": {"a": 4.692, "b": 5.191, "c": 12.241}, "sites": [["Sr", "4c", 0.2378, 0.25, 0.0989], ["Ti", "4c", 0.2377, 0.25, 0.8025], ["H", "4c", 0.3403, 0.25, 0.651], ["H", "8d", 0.0059, 0.5023, 0.7406], ["H", "8d", 0.249, 0.0171, 0.9198]], "relaxed_in": "r²SCAN", "starting_structure": "a guess, made by putting other elements into another crystal's structure, and relaxing or resizing it with learned potentials"}, "ground_state": {"method": "r²SCAN", "program": "dft", "energy_above_hull_meV_per_atom": 0}, "notes_on_the_results": {"notes": ["By their coarse meshes of k-points, the list's energies can be several meV off.", "Spins are opposed in half of the Ti–Ti pairs at 2.67 Å.", "This is the lowest state found from 11 collinear starts. The list's distances and energies, per Ti, are from rougher runs with fewer k-points, on the structure relaxed from parallel spins. With the two compared states relaxed and with the full k-points, this state lies 23 meV per Ti below parallel spins. The list leaves out further states, from −0.9 up. In the list, the state at 0 is a metal.", "By our own fit to the orders' energies, the couplings compete. So a non-collinear order, which this search leaves out, may be lower.", "Without a U, the gap in r²SCAN of a compound with moments on an open d shell can be several times too narrow."]}}